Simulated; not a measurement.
{"formula": "CaGd2B10O19", "space_group": "C2", "property": "orbital make-up of the electronic states", "method": {"name": "r²SCAN, with Löwdin's projections of the states", "program": "our DFT code", "known_error": "In our tests on 61 crystals, our DFT code and VASP agreed within 0.05 eV on a centre and 1 point on a share nine times in ten, but another choice of orbitals often changes a share by 10 to 60% of itself, and typically moves a centre by 0.1 eV, or by 0.3 for an early metal's d and 0.7 for a metal's p."}, "notes": ["Our DFT code projects the states on free atoms' orbitals, made orthogonal by Löwdin's method, and our own script averages over energy, so counts and shares are approximate.", "A shell's centre is the mean energy of the middle 80% of its filled states, over all its element's atoms, and its marks are the means around their 10% and 90% points. Its count includes its share of the bonds, so a formally empty shell has one too.", "What a shell has below the lowest energy that is counted, as in the 2s bands of N, O and F, is left out, so its count can be short.", "r²SCAN puts Gd's filled 4f states about 3 eV too high, and its empty ones too low.", "Energies are from the valence-band top, and states are counted down to −12 eV. A shell may have gaps between its marks, so its centre is a mean and needn't be a level. Weight in a distant band can pull a mark far out, and the centre too.", "The shares of the highest filled and the lowest empty state are means over any states that are degenerate with them. Those within 0.3 eV can differ, since a flatter band nearby can outweigh that state.", "The rest of the states lies in shells that aren't named, such as most elements' outer s, or in no orbital, as between the atoms. Most metals' empty p shells aren't projected on, so their neighbours' counts and shares take in part of that weight.", "The empty d shell of Ca is projected on for the shares, and not for the counts.", "The d shells of Ca and Gd are wide enough to take in part of the neighbours' states, so their weight in the filled states can be too high.", "These states are calculated without spin–orbit coupling, which would split Gd 4f.", "The remaining notes are on the crystal's structure and ground state.", "The gap in r²SCAN is typically 20 to 30% too narrow, by our tests.", "r²SCAN can choose the wrong magnetic order, or give one to a crystal that really has none."], "caution": "The crystal's structure or ground state is in some doubt; see the notes after the results.", "values": {"filled_shells": {"Gd 5d": {"electrons_per_atom": 1.1, "centre_eV": -2.83, "lower_mark_eV": -6.0, "upper_mark_eV": -0.8}, "Gd 4f": {"electrons_per_atom": 7.1, "centre_eV": -2.83, "lower_mark_eV": -3.1, "upper_mark_eV": -2.4}, "B 2p": {"electrons_per_atom": 1.1, "centre_eV": -5.26, "lower_mark_eV": -7.7, "upper_mark_eV": -2.3}, "O 2p": {"electrons_per_atom": 4.9, "centre_eV": -3.09, "lower_mark_eV": -7.3, "upper_mark_eV": -0.5}}, "shares_within_0.3_eV_of_the_valence_band_top_percent": {"O 2p": 96, "Gd 4f": 1, "Gd 5d": 1, "B 2p": 1, "the rest": 2}, "shares_within_0.3_eV_of_the_conduction_band_bottom_percent": {"Gd 4f": 98, "O 2p": 1, "the rest": 1}, "shares_of_the_highest_filled_state_percent": {"O 2p": 96, "Gd 4f": 1, "B 2p": 1, "the rest": 2}, "shares_of_the_lowest_empty_state_percent": {"Gd 4f": 99, "the rest": 1}, "other_spins_edge_below_the_valence_band_top_eV": 0.06, "other_spins_edge_above_the_conduction_band_bottom_eV": 2.1, "top_and_bottom_have_opposite_spins": true}, "structure": {"cell": {"a": 10.861, "b": 6.496, "c": 8.965, "beta": 91.96}, "sites": [["Ca", "2a", 0, 0.0066, 0], ["Gd", "4c", 0.1578, 0.1796, 0.643], ["B", "4c", 0.0433, 0.5103, 0.343], ["B", "4c", 0.0731, 0.8805, 0.3751], ["B", "4c", 0.1104, 0.7491, 0.7715], ["B", "4c", 0.1776, 0.203, 0.296], ["B", "4c", 0.2325, 0.2111, 0.026], ["O", "2b", 0, 0.9539, 0.5], ["O", "4c", 0.0097, 0.898, 0.7557], ["O", "4c", 0.0744, 0.3089, 0.3751], ["O", "4c", 0.0698, 0.5406, 0.7195], ["O", "4c", 0.1199, 0.6655, 0.3878], ["O", "4c", 0.1464, 0.1911, 0.1372], ["O", "4c", 0.1459, 0.7409, 0.9308], ["O", "4c", 0.1857, 0.0018, 0.3697], ["O", "4c", 0.1904, 0.1914, 0.8843], ["O", "4c", 0.211, 0.8217, 0.6809]], "relaxed_in": "r²SCAN", "starting_structure": "a guess, made by putting other elements into another crystal's structure, and relaxing or resizing it with learned potentials"}, "ground_state": {"method": "r²SCAN", "program": "our DFT code", "energy_above_hull_meV_per_atom": 0, "magnetic_order": "ferromagnetic", "kind_of_order_is_decided_in_this_method": false}, "notes_on_the_results": {"notes": ["The remaining notes are on the crystal's structure and ground state.", "The magnetic order is undecided, since the lowest states are too close to rank with confidence."]}, "run_times": {"this_property": ["Our DFT code, r²SCAN single point with density of states, 2 runs (32 atoms, 75 k-points, 700-point k-mesh for the density of states, spin-polarised): 6.9 to 9.1 min each on 16 vCPUs (Intel Xeon).", "Of these, the runs added for the analysis of the shells (methods run: r²SCAN) used 2.4 vCPU-hours.", "Of these, the runs added for the analysis of the band edges (methods run: r²SCAN) used 1.8 vCPU-hours.", "A calculation may also rest on runs that weren't added for it."]}}